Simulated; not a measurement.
{"formula": "CrTi3Te8", "space_group": "R-3m", "property": "orbital make-up of the electronic states", "method": {"name": "r²SCAN+rVV10, with Löwdin's projections of the states", "program": "our DFT code", "known_error": "In our tests on 61 crystals, our DFT code and VASP agreed within 0.05 eV on a centre and 1 point on a share nine times in ten, but another choice of orbitals often changes a share by 10 to 60% of itself, and typically moves a centre by 0.1 eV, or by 0.3 for an early metal's d and 0.7 for a metal's p."}, "notes": ["Our DFT code projects the states on free atoms' orbitals, made orthogonal by Löwdin's method, and our own script averages over energy, so counts and shares are approximate.", "A shell's centre is the mean energy of the middle 80% of its filled states, over all its element's atoms, and its marks are the means around their 10% and 90% points. Its count includes its share of the bonds, so a formally empty shell has one too.", "Energies are from the Fermi level, and states are counted down to −17 eV. A shell may have gaps between its marks, so its centre is a mean and needn't be a level. Weight in a distant band can pull a mark far out, and the centre too.", "Densities of states are of both spins, and are converged to about 5%, except beside narrow peaks and in dips. Those at the Fermi level are averaged over about 0.1 eV, so beside a steep edge they take in its tail.", "The rest of the states lies in shells that aren't named, such as most elements' outer s, or in no orbital, as between the atoms. Most metals' empty p shells aren't projected on, so their neighbours' counts and shares take in part of that weight.", "These states are calculated without spin–orbit coupling, which would split Te 5p.", "The remaining notes are on the crystal's structure and ground state.", "r²SCAN+rVV10 can give a metal moments that are too large, or that the real one lacks, and can choose the wrong order."], "structure": {"cell": {"a": 7.509, "c": 20.596}, "sites": [["Cr", "3a", 0, 0, 0], ["Ti", "9e", 0.5, 0, 0], ["Te", "6c", 0, 0, 0.2501], ["Te", "18h", 0.1649, 0.8351, 0.0824]], "relaxed_in": "r²SCAN+rVV10", "starting_structure": "a guess, made by putting other elements into a known structure and scaling its cell"}, "values": {"filled_shells": {"Cr 3d": {"electrons_per_atom": 4.9, "centre_eV": -2.03, "lower_mark_eV": -4.1, "upper_mark_eV": -0.9}, "Ti 3d": {"electrons_per_atom": 2.8, "centre_eV": -2.23, "lower_mark_eV": -5.7, "upper_mark_eV": -0.8}, "Te 5s": {"electrons_per_atom": 1.8, "centre_eV": -10.97, "lower_mark_eV": -11.8, "upper_mark_eV": -8.1}, "Te 5p": {"electrons_per_atom": 4.4, "centre_eV": -2.56, "lower_mark_eV": -4.4, "upper_mark_eV": -0.9}}, "states_at_the_fermi_level_per_eV_per_atom": 0.29, "mean_states_per_eV_per_atom_in_ranges_from_the_fermi_level": {"−1.5 to 0 eV": 0.67, "−0.3 to 0 eV": 0.32, "0 to 0.3 eV": 0.29, "0 to 1.5 eV": 0.76}, "shares_at_the_fermi_level_percent": {"Te 5p": 57, "Ti 3d": 35, "Cr 3d": 5, "Te 5s": 1, "the rest": 3}, "states_at_the_fermi_level_per_eV_per_atom_of_its_element": {"Cr 3d": 0.17, "Ti 3d": 0.41, "Te 5s": 0.003, "Te 5p": 0.24}}, "ground_state": {"method": "r²SCAN+rVV10", "program": "our DFT code", "energy_above_hull_meV_per_atom": 14, "magnetic_order": "antiferromagnetic"}, "notes_on_the_results": {"notes": ["Within 1.5 eV of the Fermi level the density of states, per eV and atom and averaged over about 0.1 eV, is highest (1.97) at the upper end of that range. Within 1.5 eV of the Fermi level it is lowest (0.28) at +0.10 eV.", "The remaining notes are on the crystal's structure and ground state.", "The crystal's relaxation began in space group C2/m with 12 atoms in the primitive cell, and ended within 0.03 Å of the higher symmetry of space group R-3m."]}, "run_times": {"this_property": ["Our DFT code, r²SCAN+rVV10 single point with density of states (24 atoms, 100 k-points, 432-point k-mesh for the density of states, spin-polarised): 8.8 min on 16 vCPUs (Intel Xeon)."]}}